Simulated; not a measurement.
{"film": "amorphous In–Ga–Zn oxide (In:Ga:Zn = 4:2:3)", "defect": "one Cl in place of an O", "series": "Cl atoms in place of O in amorphous In–Ga–Zn oxide (In:Ga:Zn = 4:2:3), from site to site", "method": "Plane-wave PAW DFT in our DFT code, at the one k-point (¼, ¼, ¼) and at the film's own fixed lattice. r²SCAN found the structures, with the middle of a smooth cutoff at 330 eV in the searches and then at 540 eV. HSE06, DD-PBE0 and HISS are single points at those structures, at 510 eV. DD-PBE0 has 1/ε∞ = 0.267 of exact exchange, by the film's calculated ε∞, and HISS is a double range-separated hybrid. An even number of electrons was relaxed without spin, and then tested for a lower magnetic state in r²SCAN, but not in the hybrids. \"HSE06, relaxed\" is no single point, but has each structure converged again in HSE06. At each charge DFT relaxed starting structures about the site. Where a first round of those gave a form of the wanted sort, with an even number of electrons, a learned potential proposed more. The lowest form of that sort was taken, which needn't be the lowest in the cell. Where hops were searched, it then settled, step by step, into any lower minimum that it reaches with its charge kept, either over less than 0.2 eV or, if that minimum is no hop away, by a way no higher than its lowest hop. The film wasn't annealed about it. At +1 it's the ion Cl⁻ at the chosen O's site, or within 2.5 Å of it. At −1, r²SCAN searched for a form that traps two further electrons on metals, of which one lies within 4.2 Å of that site or of the ion. Where there is none, or the level (+1/−1) lies over the conduction edge, it's a shallow donor as far as this search shows, and any such trap is at most metastable. Its starts had the ion at or beside its site, so that form and level are for an ion that has had no time to diffuse away. Parting into a neutral vacancy and a distant ion is often lower, and is estimated apart, where both were calculated. That adds the vacancy's formation energy to that of the added ion that is its cell's lowest in r²SCAN, with no interaction or barrier. Charge 0 wasn't searched, since all three traps of one electron that we tested gave it to the band in a larger cell. A hop moves the defect by over 1.5 Å, or changes which anions are bonded to each other. It keeps its charge all the way, and in r²SCAN has a barrier back of at least 0.15 eV. Ways on which the charge leaves for a band weren't aimed at, and don't count. A move of under 2.5 Å counts only if the ion both loses a metal and gains one. Changing places with an O was hardly searched. A hop may only cross the void that it's in, and leaving that can take several times as much, so the lowest doesn't show how mobile it is. Its hops were aimed at places between the film's atoms. Most leave its own site vacant, though an O may move in. Those by way of a second vacancy, which may be far lower, weren't searched. A hop's barrier is r²SCAN's highest saddle over the start, with no zero-point energy or correction for images. Where it has several, those within 0.1 eV of that one were tested too, and some lower ones, as where its prefactor is large. Its rate adds the waiting time over any of them that lengthens the wait by a quarter or more in some method. An untested one may still be the slowest. A rate is along that one way, and counts no time in any minimum but the start. A hop's end may fall further. A single hop may be undone, so these aren't the activation energies of diffusion. Climbing-image nudged elastic bands (NEBs) ran towards the likeliest neighbouring minima. A saddle was sought at each hump, and any that converged was relaxed down both sides, until saddles, or NEBs with no hump, joined the two ends, or a few rounds had run. The lowest hops found are given, with each sort of end in turn. Rates are from harmonic transition-state theory with quantum modes and no thermal expansion, times Skodje and Truhlar's tunnelling factor for a parabolic barrier. A prefactor is one saddle's rate divided by exp(−barrier/kT), so it includes the zero-point energy, which the barrier leaves out. Every method's rate has r²SCAN's prefactor, in which any other mode within 15 cm⁻¹ of zero counts as 15. The modes are the whole cell's, at the lower cutoff. Structures and charges are r²SCAN's. A way that was still unjoined after a few rounds of NEBs was dropped, unless those put it under every joined hop, in which case more were run. In, Ga and Zn count as bonded to O, F or N within 2.65, 2.35 and 2.5 Å, and to Cl within 0.35 more. Two anions are bonded within 2.1 Å, or 2.3 with Cl. A metal's count of O leaves out an added O₂. Its bond to O is broken or made if it passes that length by 0.15 Å on both sides.", "film's_making": "The film is modelled by 6 cubic, periodic and stoichiometric cells of 168 atoms, with no surface and no hydrogen of their own. A learned potential cooled each from a melt, at 10 K/ps from 1,900 to 700 K, at no pressure. 2 more of this film's cells were dropped for beginning to crystallise. r²SCAN relaxed the cells to zero pressure, though a cube keeps a shear stress of about 1 GPa, and aged them: it put a vacancy (neutral, and +2) or a proton at each O, or a hydride beside each metal atom, relaxed, undid that and relaxed again, and kept any form that was over 0.04 eV lower with no O–O or metal–metal bond. A wider search can still find lower ones. A sputtered or ALD film isn't made so, and its structure may differ.", "known_errors": "At 14 sites of seven such defects in two compositions, r²SCAN's search was repeated with about twice the starts and paths. Two, of F and Cl in an O's place, found lower starts and hadn't ended. Of the others' 14 lowest barriers, eight stayed within 0.05 eV, and six fell, by 3 to 23%, so a lower hop is often missed. Converged again in cells four times as large, in r²SCAN at the lower cutoff, 13 barriers moved by 0.06 eV (root mean square; 4% of their mean), and one of them by about 20%. Another, which moves 26 atoms, didn't converge there. At the same structures, 94 r²SCAN barriers, none of them O₂'s, differed in VASP by 0.05 eV (root mean square; 4% of their mean), and the oxide ion's by 9%. Against the RPA at the same structures, 131 barriers of F, Cl, N₂ and the oxide ion differed by 8% in r²SCAN, 4% in HSE06, 5% in DD-PBE0 and 14% in HISS (root mean squares, over their mean of 1.3 eV). These defects' prefactors weren't tested, and nor was the harmonic approximation.", "lab_check": "We know of no measured barrier or rate that is surely this defect's, so these values are unchecked.", "cell": {"atoms": "In32 Ga16 Zn24 O96", "side_Å": 13.03, "film's_density_g/cm³": 6.04}, "site": "cell 6, site 152 (InGaZn2), an O that was chosen at random, apart from its cell's others", "charges": [{"charge": "+1", "start": {"it_is": "a chloride ion", "its_anions": [{"atom": "Cl", "its_metals_(and_how_many_O_each_has)": "Ga at 2.29 Å (3 O), Zn at 2.48 Å (3 O), Zn at 2.64 Å (4 O), In at 2.73 Å (5 O)", "Bader_charge_e": -0.63}]}, "search": "36 relaxations at neighbouring places, 19 NEBs and 20 saddles, some of which may be the same", "hops": [{"hop": "Cl moves to another place", "its_move_Å": 4.33, "its_metals": {"kept": "Zn", "lost": "InGaZn", "gained": "In2"}, "from_its_site_at_the_start_and_the_end_Å": [0.3, 4.4], "an_O_ends_within_1_Å_of_where_it_was": false, "saddles_on_the_way": 3, "film's_change": {"furthest_move": "Cl by 4.33 Å", "move_over_0.5_Å": "1 Cl, 12 O, 3 Zn, 1 Ga and 1 In", "bonds_broken": "6 In–O and 3 Zn–O", "bonds_made": "5 In–O, 1 Ga–O and 4 Zn–O"}, "saddle": {"its_unstable_mode_moves_most": "Cl", "its_anions": [{"atom": "Cl", "its_metals_(and_how_many_O_each_has)": "Zn at 2.32 Å (4 O), Ga at 2.52 Å (5 O), In at 2.79 Å (5 O), In at 2.91 Å (4 O)", "Bader_charge_e": -0.66}], "atoms_within_3.5_Å_of_the_moving_Cl_xyz": "Cl 0.00 0.00 0.00; Zn 0.96 0.38 -2.07; Ga -2.11 0.33 1.33; O -0.43 -1.27 -2.41; O -0.78 1.53 2.20; In -2.13 -1.48 -1.04; O -1.93 -1.69 1.27; In 1.18 1.03 2.45; O 2.10 1.77 -1.02; O 2.67 0.01 1.57; O -3.37 -0.02 -0.09", "imaginary_wavenumber_cm⁻¹": 72}, "end": {"it_is": "a chloride ion", "its_anions": [{"atom": "Cl", "its_metals_(and_how_many_O_each_has)": "Zn at 2.46 Å (4 O), In at 2.71 Å (4 O), In at 2.95 Å (5 O)", "Bader_charge_e": -0.68}]}, "end_over_the_start_eV": {"r²SCAN": -0.33, "HSE06": -0.27, "DD-PBE0": -0.26, "HISS": -0.13, "HSE06, relaxed": -0.25}, "barrier_eV": {"r²SCAN": 1.21, "HSE06": 1.21, "DD-PBE0": 1.22, "HISS": 1.36, "HSE06, relaxed": 1.23}, "barrier's_range_across_methods": {"eV": 0.16, "percent_of_their_mean": 13}, "zero-point_change_eV": 0.0, "rates": {"100 °C": {"prefactor_THz": 0.79, "log10_of_the_rate_per_second": {"r²SCAN": -4.4, "HSE06": -4.5, "DD-PBE0": -4.6, "HISS": -6.5, "HSE06, relaxed": -4.7}, "range_in_decades": 2.1}, "250 °C": {"prefactor_THz": 0.77, "log10_of_the_rate_per_second": {"r²SCAN": 0.3, "HSE06": 0.2, "DD-PBE0": 0.1, "HISS": -1.2, "HSE06, relaxed": 0.1}, "range_in_decades": 1.5}, "400 °C": {"prefactor_THz": 0.76, "log10_of_the_rate_per_second": {"r²SCAN": 2.8, "HSE06": 2.8, "DD-PBE0": 2.7, "HISS": 1.7, "HSE06, relaxed": 2.7}, "range_in_decades": 1.2}}, "notes": ["Much of the cell rearranges on the way, so its barrier and prefactor may depend strongly on the cell's size."]}], "barriers_of_the_other_hops_that_were_found,_in_r²SCAN_at_the_lower_cutoff_eV": [1.68, 2.56], "notes": ["While its hops were searched, it settled 0.10 eV under the first search's lowest form, in r²SCAN, and they start from there.", "r²SCAN's search also met a minimum 0.33 eV under the start, with the defect 4.3 Å away and 18 of the atoms moved by over 0.5 Å. That may be a gain of the film's own."]}], "note_on_the_runs": "A run of rough relaxations has up to four, with the time of all and the steps of the longest.", "run_times": ["rough r²SCAN relaxations of a search, in our DFT code, 10 runs (168 atoms): 598 to 1,211 s each on 4 vCPUs (AMD EPYC, AMD EPYC 9755, Intel Xeon).", "rough r²SCAN bands, with their saddles and descents, in our DFT code, 19 runs (168 atoms): 198 to 7,816 s each on 4 vCPUs (AMD EPYC, AMD EPYC 9755, Intel Xeon).", "r²SCAN saddle search and single point, in our DFT code (168 atoms): 421 s on 8 vCPUs (Intel Xeon).", "single points in HSE06, DD-PBE0, HISS, with the search for lower states, in our DFT code, 2 runs (168 atoms): 41 to 44 s each on one H100.", "HSE06 saddle search and single point, in our DFT code (168 atoms): 31 s on one H100.", "r²SCAN relaxation and single point, in our DFT code (168 atoms): 437 s on 8 vCPUs (Intel Xeon).", "HSE06 relaxation and single point, in our DFT code (168 atoms): 26 s on one H100.", "the whole cell's rough r²SCAN force constants, by finite differences, in our DFT code, 2 runs (168 atoms): 184 to 235 s each on one H100."]}